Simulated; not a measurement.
{"formula": "BaPdF5", "space_group": "P-1", "property": "effective masses", "method": {"name": "r²SCAN without spin–orbit coupling or phonons, as the bare bands' conductivity masses, averaged over each edge's carriers at 300 K", "program": "The DFT code and BoltzTraP2 26.3.1"}, "notes": ["A carrier's mass is the harmonic mean over directions.", "The distance to the next band is the least at one k-point, among the states within 0.1 eV of the edge.", "Values are capped at 50 mₑ. A heavier mass is only rough, and the interpolation's noise can make it far too light.", "Coordinates of k are in the reciprocal axes of the conventional cell.", "The remaining notes are on the crystal's structure and ground state.", "In our tests on compounds of Rh, Ir, Pd, Pt or Au with oxygen or a halogen, the gap in r²SCAN was typically 30 to 50% narrower than HSE06's, which may itself be too wide."], "caution": "Some of these results are doubtful; see the notes after them.", "values": {"electron_mass_mₑ": 3.7, "electron_masses_by_direction_mₑ": {"at 2° from [101]": 1.4, "at 14° from the normal to the ac plane": 12, "at 23° from a": "over 50"}, "electron_density_of_states_mass_mₑ": 8.7, "effective_density_of_conduction_states_at_300_K_per_cm3": 6.4e+20, "conduction_bottom_at": "zone-boundary point k = (0.5, −0.5, 0)", "distance_to_the_next_conduction_band_eV": 0.02, "hole_mass_mₑ": 3.6, "hole_masses_by_direction_mₑ": {"at 4° from [101]": 1.4, "at 23° from a": 11, "at 7° from the normal to the ac plane": 45}, "hole_density_of_states_mass_mₑ": 7.8, "effective_density_of_valence_states_at_300_K_per_cm3": 5.4e+20, "valence_top_at": "zone-boundary point k = (0, 0, 0.5)", "distance_to_the_next_valence_band_eV": 0.12}, "structure": {"cell": {"a": 4.837, "b": 5.243, "c": 9.15, "alpha": 94.94, "beta": 102, "gamma": 111.59}, "sites": [["Ba", "2i", 0.1953, 0.5022, 0.768], ["Pd", "1a", 0, 0, 0], ["Pd", "1f", 0.5, 0, 0.5], ["F", "2i", 0.1046, 0.7894, 0.5312], ["F", "2i", 0.2177, 0.4066, 0.0708], ["F", "2i", 0.2796, 0.0325, 0.8686], ["F", "2i", 0.3103, 0.0671, 0.3072], ["F", "2i", 0.4512, 0.6567, 0.3832]], "relaxed_in": "r²SCAN", "starting_structure": "a guess, made by putting other elements into another crystal's structure, and relaxing or resizing it with learned potentials"}, "ground_state": {"method": "r²SCAN", "program": "dft", "energy_above_hull_meV_per_atom": 2, "magnetic_order": "none"}, "notes_on_the_results": {"notes": ["Electrons, whose edge lies at the zone-boundary point k = (0.5, −0.5, 0): 1.39 mₑ at 2° from [101], 12.1 at 14° from the normal to the ac plane and 90 at 23° from a, with a harmonic mean of 3.68. Their density-of-states mass, with all bands and valleys, is 8.68 mₑ. At the edge's own wavevector, the next band lies 0.20 eV higher. Among the states within 0.1 eV of the edge, that vertical distance falls to about 0.02 eV.", "The gap of these bands, 1.24 eV, is well under HSE06's with spin–orbit coupling, 2.32, so their edges may be other states than the real ones, or have other shapes.", "The remaining notes are on the crystal's structure and ground state.", "An estimate puts this formula's other structure higher. It rests on a stored DFT result in the DFT code's r²SCAN+rVV10, shifted by a fit to the scale of the DFT code's r²SCAN. Only the shift depends on a structure that a learned potential relaxed."], "on_the_method": {"known_error": "We have no test on bands as narrow as its electrons' and holes', whose masses depend strongly on the functional, and whose real carriers often hop as small polarons."}}, "run_times": {"this_property": ["r²SCAN single point with band energies, 5 runs (14 atoms, 48 k-points): from 13 s (bands at 146 k-points) to 24 s (bands at 320 k-points) on 16 vCPUs (AMD EPYC), summing to 89 s.", "BoltzTraP2, band interpolation and Boltzmann transport (14 atoms, 6 bands, 677 irreducible k-points): 13 s on 4 vCPUs (Intel Xeon).", "Together these used 25 vCPU-minutes."]}}